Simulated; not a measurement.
{"subject": "Diffusion of W along the Σ3 (112)[1-10] symmetric tilt boundary of Rh (fcc)", "series": ["Solutes and the host's own atoms diffusing along the Σ3 (112)[1-10] symmetric tilt boundary of Rh (fcc), in which the moving element changes", "Diffusion of W along grain boundaries of Rh (fcc), in which the boundary changes", "Diffusion of W along the Σ3 (112)[1-10] symmetric tilt boundary of metals, in which the host changes"], "method": "Plane-wave PAW r²SCAN, at a cutoff of 450 eV, with no spin–orbit coupling, zero-point energy, tunnelling or entropy. The periodic cell has 128 sites and one defect, 8.5 Å from its images. Its size is fixed, as are the atoms at its second boundary, 12.6 Å away. The perfect crystal's cell has 108 sites, and meshes that are about as dense. A learned potential proposed the defect's forms and the hops between them, some of several atoms at once, within about 4.5 Å of the boundary. An optimiser of ours then relaxed on r²SCAN's forces the forms that might be lowest, and the forms and saddles of the lowest routes, aiming at 0.03 eV/Å, on 5 k-points and with a Gaussian smearing of 0.25 eV. Those runs had no spin. It passed by those of the host's hops that the potential, corrected by the case's DFT results, put about 0.3 eV or more under their route's top. Hops in which atoms pass from site to site in a ring round the cell were left out. Each relaxed hop was traced from end to end, in steps that move no atom by more than about 1 Å, so a short one may have no points but its ends and its top. No frequencies were calculated. Each energy is a single point on 33 k-points, with a search for lower electronic states, extrapolated from a smearing of 0.15 eV. There the program solves a few k-points and interpolates to the rest, and the search's trials take a coarser mesh. The other methods are such single points on r²SCAN's deciding structures, on 33 k-points, scaled to their own volume of Rh: PBEsol (360 eV, lengths × 0.9943) and RPBE (360 eV, lengths × 1.0142). Lengths, charges and moments are r²SCAN's. A route is a chain of hops that carries W on without end, at least partly along the named direction, and its migration barrier is its highest point over that defect's lowest form. A guest and its vacancy or extra atom travel together, within about half the cell's width, so routes on which they part are left out. Each activation energy counts from the lowest state in its own cell, so where the boundary binds the mover it can have a higher one than the crystal and still carry more. An activation energy adds the cost of forming that defect from the lowest state of W in the same cell, with the host's atoms taken from or given to the perfect crystal.", "known_errors": "In random cases without a gap, a second search, twice as hard and on another potential, changed the easiest direction's value by 0.03 eV on average (2% of the mean value), and by over 0.1 eV in 4 of 32, and the other direction's by 0.02 eV on average (1% of the mean value), and by over 0.1 eV in 3 of 32. In tests, mostly of metals' grain boundaries, a new search in a cell of about twice the area changed the easiest direction's value by 0.15 eV on average (8% of the mean value), and by over 0.1 eV in 7 of 12, and the other direction's by 0.13 eV on average (6% of the mean value), and by over 0.1 eV in 3 of 11. One ordered boundary or interface at 0 K isn't a real one, which is more disordered and has many routes.", "lab_check": "This sort missed its lab check, of activation energies in metals. Differences between guests in one metal were off by 0.41 eV, or 148% of their measured size. Differences between metals' self-diffusion were off by 0.50 eV, or 54% of their measured size. Most guests' measurements are of the triple product, which includes segregation, and were compared with the route's top over the guest in the perfect crystal. The median of three of our higher-energy boundaries stood for a polycrystal. Each was taken in its easiest direction, though a real polycrystal needs the harder ones too.", "clean_boundary": {"method": "r²SCAN", "crystal": "fcc", "sigma": 3, "disorientation_deg": 60.0, "energy_J_m2": 0.969, "excess_volume_A": 0.21, "work_of_separation_J_m2": 4.25, "roomiest_hole_radius_A": 2.03, "roomiest_hole_radius_in_the_bulk_A": 1.9, "repeat_in_coincidence_cells": 1, "found_by": "A search of 2,551 trials on interatomic potentials, ranked by the learned PET-MAD, varied the grains' slide, the boundary's number of atoms and its repeat, at the crystal's composition. r²SCAN relaxed the lowest candidates, and this is the lowest of those that ended soundly, or the simplest that ties with it."}, "in_the_perfect_crystal": [{"defect": "W on a site", "searched": {"PET-MAD": {"starts": 5, "forms": 1}, "r²SCAN": {"forms": 1}}, "forms": [{"form": "A", "W": {"neighbours_A": {"Rh": [2.67, 2.67, 2.67, 2.67, 2.67, 2.67, 2.67, 2.67, 2.67, 2.67, 2.67, 2.67]}, "next_atom_beyond_those_A": 3.8, "Voronoi_volume_A3": 13.5, "from_the_nearest_Rh_site_A": 0.0, "Bader_charge_e": 1.19}, "over_the_lowest_form_eV": {"r²SCAN": 0.0}}], "lowest_form_over_the_lowest_state_of_W_here_eV": {"r²SCAN": 0.0, "PBEsol": 0.0, "RPBE": 0.0}}, {"defect": "W in place of Rh, with one Rh vacancy", "searched": {"PET-MAD": {"starts": 20, "forms": 6, "paths": 12}, "r²SCAN": {"forms": 3, "paths": 1}}, "forms": [{"form": "A", "W": {"neighbours_A": {"Rh": [2.65, 2.65, 2.65, 2.65, 2.67, 2.67, 2.68, 2.69, 2.69, 2.69, 2.69, 2.72]}, "next_atom_beyond_those_A": 3.78, "Voronoi_volume_A3": 13.5, "from_the_nearest_Rh_site_A": 0.04, "Bader_charge_e": 1.2}, "emptiest_Rh_site_before_it_was_emptied": {"neighbours_A": {"Rh": [2.69, 2.69, 2.69, 2.69, 2.69, 2.69, 2.69, 2.69, 2.69, 2.69, 2.69, 2.69]}, "next_atom_beyond_those_A": 3.8, "Voronoi_volume_A3": 13.7}, "nearest_atom_to_that_site_now_A": 2.64, "W_to_that_A": 5.33, "over_the_lowest_form_eV": {"r²SCAN": 0.0}}, {"form": "B", "W": {"neighbours_A": {"Rh": [2.67, 2.67, 2.67, 2.67, 2.67, 2.67, 2.67, 2.67, 2.67, 2.67, 2.67, 2.67]}, "next_atom_beyond_those_A": 3.8, "Voronoi_volume_A3": 13.5, "from_the_nearest_Rh_site_A": 0.0, "Bader_charge_e": 1.19}, "emptiest_Rh_site_before_it_was_emptied": {"neighbours_A": {"Rh": [2.69, 2.69, 2.69, 2.69, 2.69, 2.69, 2.69, 2.69, 2.69, 2.69, 2.69, 2.69]}, "next_atom_beyond_those_A": 3.8, "Voronoi_volume_A3": 13.7}, "nearest_atom_to_that_site_now_A": 2.63, "W_to_that_A": 7.11, "over_the_lowest_form_eV": {"r²SCAN": 0.05}}, {"form": "C", "W": {"neighbours_A": {"Rh": [2.62, 2.62, 2.62, 2.62, 2.67, 2.67, 2.67, 2.69, 2.69, 2.69, 2.69]}, "next_atom_beyond_those_A": 3.75, "Voronoi_volume_A3": 14.3, "from_the_nearest_Rh_site_A": 0.04, "Bader_charge_e": 1.18}, "emptiest_Rh_site_before_it_was_emptied": {"neighbours_A": {"Rh": [2.69, 2.69, 2.69, 2.69, 2.69, 2.69, 2.69, 2.69, 2.69, 2.69, 2.69, 2.69]}, "next_atom_beyond_those_A": 3.8, "Voronoi_volume_A3": 13.7}, "nearest_atom_to_that_site_now_A": 2.62, "W_to_that_A": 2.65, "over_the_lowest_form_eV": {"r²SCAN": 0.16}}], "lowest_form_over_the_lowest_state_of_W_here_eV": {"r²SCAN": 1.73, "PBEsol": 1.96, "RPBE": 1.62}, "main_hops": [{"hop": 1, "between_forms": ["C", "C"], "atoms_that_move_A": [["W", 2.61]], "W_at_the_top": {"neighbours_A": {"Rh": [2.43, 2.43, 2.43, 2.43, 2.89, 2.89, 2.91, 2.91]}, "next_atom_beyond_those_A": 3.53, "Voronoi_volume_A3": 16.9, "Bader_charge_e": 1.17}, "top_over_its_two_ends_eV": {"r²SCAN": [2.28, 2.28]}, "top_over_the_lowest_form_eV": {"r²SCAN": 2.44}}], "lowest_route_in_any_direction": {"hops_in_a_repeat": 4, "repeat_A": 2.69, "highest_hop": 1, "migration_barrier_eV": {"r²SCAN": 2.44, "PBEsol": 2.48, "RPBE": 2.28}}}, {"defect": "W as an interstitial, or on a site beside an interstitial Rh atom", "not_calculated": "The learned potential put this defect's forms, and any routes that it found, over 1 eV above another's."}], "at_the_boundary": [{"defect": "W on a site", "searched": {"PET-MAD": {"starts": 22, "forms": 6}, "r²SCAN": {"forms": 3}}, "forms": [{"form": "A", "W": {"height_A": 4.29, "neighbours_A": {"Rh": [2.63, 2.63, 2.63, 2.66, 2.66, 2.68, 2.68, 2.7, 2.7, 2.71, 2.71, 2.74]}, "next_atom_beyond_those_A": 3.68, "Voronoi_volume_A3": 13.5, "from_the_nearest_Rh_site_A": 0.04, "Bader_charge_e": 1.19}, "over_the_lowest_form_eV": {"r²SCAN": 0.0}}], "lowest_form_over_the_lowest_state_of_W_here_eV": {"r²SCAN": 0.0, "PBEsol": 0.0, "RPBE": 0.0}}, {"defect": "W in place of Rh, with one Rh vacancy", "searched": {"PET-MAD": {"starts": 148, "forms": 128, "paths": 240}, "r²SCAN": {"forms": 16, "paths": 10, "further_tops_looked_at": 2}}, "forms": [{"form": "A", "W": {"height_A": 4.24, "neighbours_A": {"Rh": [2.63, 2.63, 2.64, 2.66, 2.67, 2.67, 2.67, 2.68, 2.68, 2.74, 2.74, 2.8]}, "next_atom_beyond_those_A": 3.63, "Voronoi_volume_A3": 13.7, "from_the_nearest_Rh_site_A": 0.1, "Bader_charge_e": 1.2}, "emptiest_Rh_site_before_it_was_emptied": {"height_A": 1.35, "neighbours_A": {"Rh": [2.59, 2.59, 2.64, 2.64, 2.64, 2.66, 2.66, 2.67, 2.67, 2.69, 2.69]}, "next_atom_beyond_those_A": 3.71, "Voronoi_volume_A3": 13.8}, "nearest_atom_to_that_site_now_A": 2.47, "W_to_that_A": 5.21, "over_the_lowest_form_eV": {"r²SCAN": 0.0}}, {"form": "B", "W": {"height_A": 1.24, "neighbours_A": {"Rh": [2.55, 2.58, 2.62, 2.63, 2.64, 2.67, 2.67, 2.68, 2.69, 2.73, 2.73]}, "next_atom_beyond_those_A": 3.56, "Voronoi_volume_A3": 13.9, "from_the_nearest_Rh_site_A": 0.14, "Bader_charge_e": 1.19}, "emptiest_Rh_site_before_it_was_emptied": {"height_A": 1.35, "neighbours_A": {"Rh": [2.59, 2.59, 2.64, 2.64, 2.64, 2.66, 2.66, 2.67, 2.67, 2.69, 2.69]}, "next_atom_beyond_those_A": 3.71, "Voronoi_volume_A3": 13.8}, "nearest_atom_to_that_site_now_A": 2.48, "W_to_that_A": 4.92, "over_the_lowest_form_eV": {"r²SCAN": 0.1}}, {"form": "C", "W": {"height_A": 1.96, "neighbours_A": {"Rh": [2.6, 2.62, 2.65, 2.66, 2.66, 2.67, 2.69, 2.69, 2.69, 2.69, 2.75]}, "next_atom_beyond_those_A": 3.72, "Voronoi_volume_A3": 14.2, "from_the_nearest_Rh_site_A": 0.03, "Bader_charge_e": 1.15}, "emptiest_Rh_site_before_it_was_emptied": {"height_A": 1.35, "neighbours_A": {"Rh": [2.59, 2.59, 2.64, 2.64, 2.64, 2.66, 2.66, 2.67, 2.67, 2.69, 2.69]}, "next_atom_beyond_those_A": 3.71, "Voronoi_volume_A3": 13.8}, "nearest_atom_to_that_site_now_A": 2.44, "W_to_that_A": 3.74, "over_the_lowest_form_eV": {"r²SCAN": 0.44}}, {"form": "D", "W": {"height_A": 0.52, "neighbours_A": {"Rh": [2.53, 2.59, 2.59, 2.6, 2.62, 2.62, 2.66, 2.68, 2.75]}, "next_atom_beyond_those_A": 3.18, "Voronoi_volume_A3": 15.2, "from_the_nearest_Rh_site_A": 0.2, "Bader_charge_e": 1.15}, "emptiest_Rh_site_before_it_was_emptied": {"height_A": 1.35, "neighbours_A": {"Rh": [2.59, 2.59, 2.64, 2.64, 2.64, 2.66, 2.66, 2.67, 2.67, 2.69, 2.69]}, "next_atom_beyond_those_A": 3.71, "Voronoi_volume_A3": 13.8}, "nearest_atom_to_that_site_now_A": 2.47, "W_to_that_A": 2.47, "over_the_lowest_form_eV": {"r²SCAN": 0.45}}, {"form": "E", "W": {"height_A": 1.3, "neighbours_A": {"Rh": [2.56, 2.58, 2.59, 2.59, 2.63, 2.64, 2.65, 2.69, 2.7, 2.72]}, "next_atom_beyond_those_A": 3.65, "Voronoi_volume_A3": 15.0, "from_the_nearest_Rh_site_A": 0.1, "Bader_charge_e": 1.15}, "emptiest_Rh_site_before_it_was_emptied": {"height_A": 0.53, "neighbours_A": {"Rh": [2.59, 2.59, 2.64, 2.64, 2.65, 2.65, 2.66, 2.69, 2.69, 2.72]}, "next_atom_beyond_those_A": 3.46, "Voronoi_volume_A3": 14.6}, "nearest_atom_to_that_site_now_A": 2.48, "W_to_that_A": 2.56, "over_the_lowest_form_eV": {"r²SCAN": 0.48}}, {"form": "F", "W": {"height_A": 2.0, "neighbours_A": {"Rh": [2.6, 2.6, 2.66, 2.66, 2.66, 2.66, 2.68, 2.71, 2.71, 2.71]}, "next_atom_beyond_those_A": 3.71, "Voronoi_volume_A3": 15.7, "from_the_nearest_Rh_site_A": 0.03, "Bader_charge_e": 1.15}, "emptiest_Rh_site_before_it_was_emptied": {"height_A": 0.53, "neighbours_A": {"Rh": [2.59, 2.59, 2.64, 2.64, 2.65, 2.65, 2.66, 2.69, 2.69, 2.72]}, "next_atom_beyond_those_A": 3.46, "Voronoi_volume_A3": 14.6}, "nearest_atom_to_that_site_now_A": 2.5, "W_to_that_A": 2.68, "over_the_lowest_form_eV": {"r²SCAN": 0.65}}, {"form": "G", "W": {"height_A": 0.53, "neighbours_A": {"Rh": [2.57, 2.57, 2.58, 2.58, 2.59, 2.59, 2.67, 2.69, 2.69]}, "next_atom_beyond_those_A": 3.4, "Voronoi_volume_A3": 15.8, "from_the_nearest_Rh_site_A": 0.07, "Bader_charge_e": 1.16}, "emptiest_Rh_site_before_it_was_emptied": {"height_A": 1.97, "neighbours_A": {"Rh": [2.66, 2.67, 2.67, 2.69, 2.69, 2.69, 2.69, 2.72, 2.72, 2.72, 2.77]}, "next_atom_beyond_those_A": 3.74, "Voronoi_volume_A3": 14.8}, "nearest_atom_to_that_site_now_A": 2.6, "W_to_that_A": 2.72, "over_the_lowest_form_eV": {"r²SCAN": 0.69}}], "lowest_form_over_the_lowest_state_of_W_here_eV": {"r²SCAN": 1.45, "PBEsol": 1.62, "RPBE": 1.35}, "main_hops": [{"hop": 1, "between_forms": ["D", "one that isn't listed"], "atoms_that_move_A": [["Rh", 2.36]], "Rh_at_the_top": {"height_A": 0.18, "neighbours_A": {"Rh": [2.42, 2.52, 2.62, 2.73, 2.89], "W": [2.5]}, "next_atom_beyond_those_A": 3.1, "Voronoi_volume_A3": 17.6, "Bader_charge_e": -0.07}, "top_over_the_lowest_form_eV": {"r²SCAN": 1.34}}, {"hop": 2, "between_forms": ["one that isn't listed", "one that isn't listed"], "atoms_that_move_A": [["W", 2.79]], "W_at_the_top": {"height_A": 0.36, "neighbours_A": {"Rh": [2.56, 2.56, 2.56, 2.6, 2.6, 2.83, 2.83, 3.02, 3.03]}, "next_atom_beyond_those_A": 3.51, "Voronoi_volume_A3": 17.5, "Bader_charge_e": 1.12}, "top_over_the_lowest_form_eV": {"r²SCAN": 1.38}}, {"hop": 3, "between_forms": ["D", "E"], "atoms_that_move_A": [["W", 2.39]], "W_at_the_top": {"height_A": 0.37, "neighbours_A": {"Rh": [2.45, 2.47, 2.52, 2.53, 2.64, 2.72, 2.92, 3.01]}, "next_atom_beyond_those_A": 3.32, "Voronoi_volume_A3": 16.7, "Bader_charge_e": 1.16}, "top_over_its_two_ends_eV": {"r²SCAN": [0.96, 0.93]}, "top_over_the_lowest_form_eV": {"r²SCAN": 1.41}}, {"hop": 4, "between_forms": ["F", "G"], "atoms_that_move_A": [["W", 2.74]], "W_at_the_top": {"height_A": 0.83, "neighbours_A": {"Rh": [2.53, 2.53, 2.56, 2.56, 2.61, 2.79, 2.79]}, "next_atom_beyond_those_A": 3.16, "Voronoi_volume_A3": 17.2, "Bader_charge_e": 1.13}, "top_over_its_two_ends_eV": {"r²SCAN": [0.77, 0.73]}, "top_over_the_lowest_form_eV": {"r²SCAN": 1.42}}, {"hop": 5, "between_forms": ["F", "C"], "atoms_that_move_A": [["Rh", 2.36]], "Rh_at_the_top": {"height_A": 0.22, "neighbours_A": {"Rh": [2.41, 2.52, 2.53], "W": [2.55]}, "next_atom_beyond_those_A": 2.8, "Voronoi_volume_A3": 17.4, "Bader_charge_e": -0.08}, "top_over_its_two_ends_eV": {"r²SCAN": [0.81, 1.02]}, "top_over_the_lowest_form_eV": {"r²SCAN": 1.46}}], "lowest_route_along_[1-10]": {"hops_in_a_repeat": 8, "repeat_A": {"[1-10]": 2.69, "[11-1]": 0.0}, "highest_hop": 3, "migration_barrier_eV": {"r²SCAN": 1.41, "PBEsol": 1.41, "RPBE": 1.34}}, "lowest_route_along_[11-1]": {"hops_in_a_repeat": 24, "repeat_A": {"[1-10]": 0.0, "[11-1]": 6.58}, "highest_hop": 5, "migration_barrier_eV": {"r²SCAN": 1.46, "PBEsol": 1.5, "RPBE": 1.33}}}, {"defect": "W as an interstitial, or on a site beside an interstitial Rh atom", "searched": {"PET-MAD": {"starts": 141, "forms": 33, "paths": 1439}, "r²SCAN": {"forms": 10, "paths": 5, "further_tops_looked_at": 24}}, "forms": [{"form": "A", "W": {"height_A": 0.64, "neighbours_A": {"Rh": [2.32, 2.32, 2.38, 2.48, 2.48, 2.51, 2.51, 2.72, 2.78]}, "next_atom_beyond_those_A": 3.42, "Voronoi_volume_A3": 12.2, "from_the_nearest_Rh_site_A": 1.94, "Bader_charge_e": 1.17}, "over_the_lowest_form_eV": {"r²SCAN": 0.0}}, {"form": "B", "W": {"height_A": 4.42, "neighbours_A": {"Rh": [2.6, 2.6, 2.65, 2.65, 2.66, 2.66, 2.66, 2.66, 2.69, 2.7, 2.7, 2.71]}, "next_atom_beyond_those_A": 3.74, "Voronoi_volume_A3": 13.3, "from_the_nearest_Rh_site_A": 0.09, "Bader_charge_e": 1.2}, "Rh_atom_farthest_off_a_site": {"height_A": 0.25, "neighbours_A": {"Rh": [2.3, 2.41, 2.41, 2.43, 2.43, 2.57, 2.61, 2.61]}, "next_atom_beyond_those_A": 3.23, "Voronoi_volume_A3": 12.7, "from_the_nearest_Rh_site_A": 1.86}, "W_to_that_A": 4.17, "host_atoms_well_off_their_sites": 1, "over_the_lowest_form_eV": {"r²SCAN": 0.03}}, {"form": "C", "W": {"height_A": 0.49, "neighbours_A": {"Rh": [2.6, 2.61, 2.61, 2.63, 2.65, 2.65, 2.65, 2.69, 2.69, 2.7]}, "next_atom_beyond_those_A": 3.25, "Voronoi_volume_A3": 14.4, "from_the_nearest_Rh_site_A": 0.11, "Bader_charge_e": 1.17}, "Rh_atom_farthest_off_a_site": {"height_A": 0.63, "neighbours_A": {"Rh": [2.32, 2.34, 2.36, 2.5, 2.51, 2.53, 2.53, 2.64, 2.83]}, "next_atom_beyond_those_A": 3.35, "Voronoi_volume_A3": 12.3, "from_the_nearest_Rh_site_A": 1.89}, "W_to_that_A": 4.41, "host_atoms_well_off_their_sites": 1, "over_the_lowest_form_eV": {"r²SCAN": 0.27}}, {"form": "D", "W": {"height_A": 0.6, "neighbours_A": {"Rh": [2.47, 2.5, 2.51, 2.55, 2.58, 2.66, 2.67, 2.67]}, "next_atom_beyond_those_A": 2.99, "Voronoi_volume_A3": 14.4, "from_the_nearest_Rh_site_A": 0.23, "Bader_charge_e": 1.2}, "Rh_atom_farthest_off_a_site": {"height_A": 0.22, "neighbours_A": {"Rh": [2.34, 2.36, 2.39, 2.54, 2.59, 2.6, 2.82, 2.84], "W": [2.47]}, "next_atom_beyond_those_A": 3.28, "Voronoi_volume_A3": 13.1, "from_the_nearest_Rh_site_A": 1.65}, "W_to_that_A": 2.47, "host_atoms_well_off_their_sites": 1, "over_the_lowest_form_eV": {"r²SCAN": 0.38}}, {"form": "E", "W": {"height_A": 0.3, "neighbours_A": {"Rh": [2.5, 2.51, 2.51, 2.57, 2.59, 2.6, 2.77, 2.81, 2.85, 2.86, 3.04]}, "next_atom_beyond_those_A": 3.39, "Voronoi_volume_A3": 14.4, "from_the_nearest_Rh_site_A": 0.43, "Bader_charge_e": 1.17}, "Rh_atom_farthest_off_a_site": {"height_A": 0.63, "neighbours_A": {"Rh": [2.3, 2.37, 2.38, 2.5, 2.54, 2.56, 2.69, 2.75], "W": [2.5]}, "next_atom_beyond_those_A": 3.23, "Voronoi_volume_A3": 12.4, "from_the_nearest_Rh_site_A": 1.83}, "W_to_that_A": 2.5, "host_atoms_well_off_their_sites": 1, "over_the_lowest_form_eV": {"r²SCAN": 0.52}}], "lowest_form_over_the_lowest_state_of_W_here_eV": {"r²SCAN": 2.76, "PBEsol": 3.04, "RPBE": 2.51}, "main_hops": [{"hop": 1, "between_forms": ["D", "A"], "atoms_that_move_A": [["Rh", 2.02], ["W", 2.0], ["Rh", 0.85]], "W_at_the_top": {"height_A": 0.68, "neighbours_A": {"Rh": [2.28, 2.35, 2.38, 2.44, 2.57, 2.58, 2.61]}, "next_atom_beyond_those_A": 2.89, "Voronoi_volume_A3": 13.2, "Bader_charge_e": 1.19}, "top_over_its_two_ends_eV": {"r²SCAN": [0.24, 0.62]}, "top_over_the_lowest_form_eV": {"r²SCAN": 0.62}}, {"hop": 2, "between_forms": ["C", "D"], "atoms_that_move_A": [["Rh", 1.5], ["Rh", 1.35]], "Rh_at_the_top": {"height_A": 0.62, "neighbours_A": {"Rh": [2.27, 2.38, 2.38, 2.5, 2.58, 2.59, 2.67, 2.76]}, "next_atom_beyond_those_A": 3.0, "Voronoi_volume_A3": 13.2, "Bader_charge_e": 0.01}, "top_over_its_two_ends_eV": {"r²SCAN": [0.44, 0.32]}, "top_over_the_lowest_form_eV": {"r²SCAN": 0.71}}, {"hop": 3, "between_forms": ["C", "E"], "atoms_that_move_A": [["Rh", 2.18], ["Rh", 1.85], ["Rh", 1.7]], "Rh_at_the_top": {"height_A": 2.31, "neighbours_A": {"Rh": [2.32, 2.38, 2.43, 2.47, 2.56, 2.6]}, "next_atom_beyond_those_A": 2.93, "Voronoi_volume_A3": 14.1, "Bader_charge_e": 0.03}, "top_over_its_two_ends_eV": {"r²SCAN": [0.56, 0.31]}, "top_over_the_lowest_form_eV": {"r²SCAN": 0.82}}], "lowest_route_along_[1-10]": {"hops_in_a_repeat": 8, "repeat_A": {"[1-10]": 5.38, "[11-1]": 6.58}, "highest_hop": 3, "migration_barrier_eV": {"r²SCAN": 0.82, "PBEsol": 0.76, "RPBE": 0.74}}, "lowest_route_along_[11-1]": {"hops_in_a_repeat": 8, "repeat_A": {"[1-10]": 5.38, "[11-1]": 6.58}, "highest_hop": 3, "migration_barrier_eV": {"r²SCAN": 0.82, "PBEsol": 0.76, "RPBE": 0.74}}}], "result": {"in the perfect crystal": {"carried_in_r²SCAN_by": "W in place of Rh, with one Rh vacancy", "activation_energy_eV": {"r²SCAN": 4.17, "PBEsol": 4.44, "RPBE": 3.9}}, "along [1-10]": {"carried_in_r²SCAN_by": "W in place of Rh, with one Rh vacancy", "activation_energy_eV": {"r²SCAN": 2.87, "PBEsol": 3.03, "RPBE": 2.69}}, "along [11-1]": {"carried_in_r²SCAN_by": "W in place of Rh, with one Rh vacancy", "activation_energy_eV": {"r²SCAN": 2.91, "PBEsol": 3.12, "RPBE": 2.68}}, "segregation_energy_eV_negative_if_bound": {"r²SCAN": -0.06, "PBEsol": -0.07, "RPBE": -0.05}, "easiest_top_over_the_lowest_state_in_the_perfect_crystal_eV": {"r²SCAN": 2.81, "PBEsol": 2.96, "RPBE": 2.63}, "easiest_direction_less_the_perfect_crystal_eV": {"r²SCAN": -1.31, "PBEsol": -1.41, "RPBE": -1.22}, "agreement": "The methods agree on the sign. In r²SCAN, PBEsol and RPBE the activation energy is lower along the boundary. They span 0.19 eV, or 13% of the largest.", "with_the_segregation_energy_counted": {"about": "That difference plus the segregation energy is the change in the activation energy of the flux of W, while it's dilute and in equilibrium with the perfect crystal. A strongly bound one soon fills its sites, and then gains less.", "easiest_direction_less_the_perfect_crystal_eV": {"r²SCAN": -1.36, "PBEsol": -1.48, "RPBE": -1.27}, "agreement": "The methods agree on the sign. In r²SCAN, PBEsol and RPBE that flux has a lower activation energy along the boundary. They span 0.21 eV, or 14% of the largest."}, "log10_rates": {"about": "The common logarithm of (kT/h) exp(−E/kT), per second, with that activation energy as E. The prefactor is assumed, and entropies and correlation are left out, so it may be off by a few powers of ten.", "at_100_C": {"easiest direction": {"r²SCAN": -25.9, "PBEsol": -28.0, "RPBE": -23.3, "spread": 4.7}, "perfect crystal": {"r²SCAN": -43.4, "PBEsol": -47.1, "RPBE": -39.8, "spread": 7.3}}, "at_400_C": {"easiest direction": {"r²SCAN": -8.3, "PBEsol": -9.5, "RPBE": -6.9, "spread": 2.6}, "perfect crystal": {"r²SCAN": -18.1, "PBEsol": -20.1, "RPBE": -16.1, "spread": 4.0}}}}, "structures": {"of": "W in place of Rh, with one Rh vacancy, at the boundary, relaxed in r²SCAN", "cell_A": [[5.3749, 6.5829, 0.0], [-5.3749, 6.5829, 0.0], [0.0, 0.0, 25.2378]], "boundary_at_z_A": 12.62, "symbols": "Rh Rh Rh Rh Rh Rh Rh Rh Rh Rh Rh Rh Rh Rh Rh Rh Rh Rh Rh Rh Rh Rh Rh Rh Rh Rh Rh Rh Rh Rh Rh Rh Rh Rh Rh Rh Rh Rh Rh Rh Rh Rh Rh Rh Rh Rh Rh Rh Rh Rh Rh Rh Rh Rh Rh Rh Rh Rh Rh Rh Rh Rh Rh Rh Rh Rh Rh Rh Rh Rh Rh Rh Rh Rh Rh Rh Rh Rh Rh Rh Rh Rh Rh Rh Rh Rh Rh Rh Rh Rh Rh Rh Rh Rh Rh Rh Rh Rh Rh Rh Rh Rh Rh Rh Rh Rh Rh Rh Rh Rh Rh Rh Rh Rh Rh Rh Rh Rh Rh Rh Rh Rh Rh Rh Rh Rh W", "lowest_form_A": [[-2.02, 8.16, 0.53], [-0.67, 12.62, 1.35], [-2.02, 10.4, 1.97], [-2.02, 7.1, 23.27], [-0.67, 9.33, 23.89], [-2.02, 11.45, 24.7], [0.67, 1.58, 0.53], [2.02, 6.04, 1.35], [0.67, 3.81, 1.97], [0.67, 0.52, 23.27], [2.02, 2.74, 23.89], [0.67, 4.87, 24.7], [0.67, 8.16, 0.53], [2.02, 12.62, 1.35], [0.67, 10.4, 1.97], [0.67, 7.1, 23.27], [2.02, 9.33, 23.89], [0.67, 11.45, 24.7], [3.36, 8.16, 0.53], [4.7, 12.62, 1.35], [3.36, 10.4, 1.97], [3.36, 7.1, 23.27], [4.7, 9.33, 23.89], [3.36, 11.45, 24.7], [-0.67, 8.24, 2.82], [-2.02, 12.61, 3.65], [-0.67, 10.43, 4.35], [-2.02, 8.22, 5.15], [-0.69, 12.64, 5.99], [-2.02, 10.45, 6.68], [-0.67, 8.25, 7.48], [-0.68, 10.47, 8.96], [-2.02, 8.24, 9.81], [-0.66, 12.7, 10.68], [-2.02, 10.44, 11.26], [-0.68, 8.32, 12.09], [-0.68, 11.53, 13.15], [-2.02, 7.06, 13.91], [-0.68, 9.3, 14.59], [-2.02, 11.48, 15.43], [-0.67, 7.1, 16.22], [-2.02, 9.29, 16.94], [-0.67, 11.49, 17.74], [-2.02, 7.1, 18.54], [-0.67, 9.3, 19.28], [-2.02, 11.5, 20.07], [-0.67, 7.11, 20.89], [-2.02, 9.3, 21.59], [-0.67, 11.51, 22.42], [2.02, 1.65, 2.82], [0.66, 6.03, 3.63], [2.01, 3.85, 4.35], [0.67, 1.66, 5.16], [2.03, 6.06, 5.99], [0.68, 3.87, 6.67], [2.01, 1.66, 7.48], [0.7, 6.06, 8.31], [2.02, 3.89, 8.96], [0.66, 1.65, 9.84], [2.0, 6.12, 10.68], [0.68, 3.85, 11.25], [2.02, 1.74, 12.09], [2.01, 4.95, 13.15], [0.66, 0.49, 13.9], [2.01, 2.72, 14.59], [0.66, 4.89, 15.4], [2.01, 0.52, 16.22], [0.67, 2.71, 16.95], [2.01, 4.9, 17.74], [0.67, 0.52, 18.55], [2.01, 2.72, 19.28], [0.67, 4.92, 20.08], [2.01, 0.53, 20.89], [0.67, 2.72, 21.59], [2.01, 4.93, 22.42], [2.02, 8.23, 2.82], [0.68, 12.62, 3.63], [2.01, 10.42, 4.34], [0.67, 8.24, 5.16], [2.01, 12.64, 5.97], [0.67, 10.45, 6.67], [2.03, 8.24, 7.49], [0.65, 12.64, 8.31], [2.02, 10.45, 9.02], [0.68, 8.24, 9.84], [2.05, 12.64, 10.67], [0.66, 10.43, 11.25], [2.04, 8.43, 12.09], [2.05, 11.5, 13.08], [0.68, 7.08, 13.9], [2.01, 9.3, 14.6], [0.68, 11.47, 15.4], [2.01, 7.1, 16.23], [0.67, 9.29, 16.95], [2.02, 11.49, 17.75], [0.67, 7.1, 18.55], [2.01, 9.3, 19.28], [0.67, 11.5, 20.08], [2.02, 7.11, 20.89], [0.67, 9.3, 21.59], [2.02, 11.51, 22.42], [4.7, 8.23, 2.82], [3.36, 12.61, 3.65], [4.7, 10.42, 4.34], [3.36, 8.24, 5.16], [4.7, 12.64, 5.97], [3.36, 10.43, 6.69], [4.69, 8.24, 7.49], [3.36, 12.62, 8.32], [4.69, 10.45, 9.02], [3.36, 8.29, 9.83], [4.67, 12.64, 10.67], [4.68, 8.43, 12.09], [4.66, 11.5, 13.08], [3.36, 7.09, 13.91], [4.7, 9.3, 14.6], [3.36, 11.47, 15.4], [4.7, 7.1, 16.23], [3.36, 9.29, 16.95], [4.7, 11.49, 17.75], [3.36, 7.1, 18.55], [4.7, 9.3, 19.28], [3.36, 11.5, 20.08], [4.7, 7.11, 20.89], [3.36, 9.3, 21.59], [4.7, 11.51, 22.42], [-2.02, 12.66, 8.38]], "top_of_the_easiest_route_A": [[-2.02, 8.16, 0.53], [-0.67, 12.62, 1.35], [-2.02, 10.4, 1.97], [-2.02, 7.1, 23.27], [-0.67, 9.33, 23.89], [-2.02, 11.45, 24.7], [0.67, 1.58, 0.53], [2.02, 6.04, 1.35], [0.67, 3.81, 1.97], [0.67, 0.52, 23.27], [2.02, 2.74, 23.89], [0.67, 4.87, 24.7], [0.67, 8.16, 0.53], [2.02, 12.62, 1.35], [0.67, 10.4, 1.97], [0.67, 7.1, 23.27], [2.02, 9.33, 23.89], [0.67, 11.45, 24.7], [3.36, 8.16, 0.53], [4.7, 12.62, 1.35], [3.36, 10.4, 1.97], [3.36, 7.1, 23.27], [4.7, 9.33, 23.89], [3.36, 11.45, 24.7], [-0.68, 8.23, 2.82], [-2.02, 12.6, 3.65], [-0.68, 10.41, 4.34], [-2.03, 8.23, 5.16], [-0.69, 12.61, 5.96], [-2.03, 10.41, 6.69], [-0.7, 8.22, 7.5], [-2.04, 12.6, 8.31], [-0.71, 10.41, 9.05], [-2.02, 8.28, 9.92], [-0.71, 12.63, 10.64], [-0.66, 11.61, 13.1], [-1.95, 7.17, 13.79], [-0.62, 9.34, 14.6], [-2.0, 11.5, 15.41], [-0.65, 7.14, 16.2], [-1.99, 9.32, 16.96], [-0.66, 11.51, 17.76], [-1.99, 7.12, 18.55], [-0.66, 9.32, 19.28], [-2.0, 11.52, 20.08], [-0.66, 7.12, 20.9], [-2.01, 9.31, 21.59], [-0.67, 11.52, 22.42], [2.01, 1.64, 2.82], [0.66, 6.02, 3.65], [2.01, 3.83, 4.34], [0.66, 1.64, 5.16], [2.0, 6.03, 5.96], [0.66, 3.83, 6.68], [2.0, 1.64, 7.48], [0.65, 6.03, 8.31], [2.01, 3.84, 9.03], [0.64, 1.64, 9.77], [2.01, 6.05, 10.65], [0.65, 3.8, 11.25], [1.84, 1.62, 12.02], [2.14, 4.87, 13.02], [0.68, 0.54, 13.99], [2.05, 2.74, 14.55], [0.71, 4.92, 15.38], [2.06, 0.55, 16.23], [0.7, 2.74, 16.94], [2.03, 4.92, 17.75], [0.69, 0.54, 18.54], [2.03, 2.74, 19.28], [0.68, 4.93, 20.08], [2.03, 0.54, 20.89], [0.68, 2.72, 21.59], [2.02, 4.94, 22.42], [2.01, 8.23, 2.82], [0.66, 12.6, 3.65], [2.0, 10.42, 4.35], [0.65, 8.22, 5.16], [2.0, 12.62, 5.96], [0.65, 10.41, 6.69], [1.98, 8.21, 7.49], [0.65, 12.61, 8.29], [2.0, 10.42, 8.98], [0.62, 8.21, 9.85], [2.0, 12.63, 10.62], [0.67, 10.4, 11.26], [1.99, 8.29, 12.08], [2.02, 11.59, 13.14], [0.66, 7.12, 13.86], [2.03, 9.34, 14.58], [0.71, 11.52, 15.44], [2.02, 7.12, 16.22], [0.71, 9.32, 16.98], [2.04, 11.51, 17.75], [0.68, 7.12, 18.55], [2.04, 9.32, 19.29], [0.69, 11.52, 20.08], [2.02, 7.12, 20.89], [0.68, 9.31, 21.59], [2.02, 11.52, 22.42], [4.7, 8.23, 2.83], [3.35, 12.6, 3.65], [4.7, 10.42, 4.35], [3.34, 8.22, 5.17], [4.69, 12.62, 5.96], [3.34, 10.42, 6.67], [4.68, 8.23, 7.47], [3.35, 12.62, 8.3], [4.68, 10.43, 8.98], [3.32, 8.22, 9.81], [4.69, 12.65, 10.67], [3.36, 10.42, 11.27], [4.62, 8.3, 12.11], [4.74, 11.56, 13.14], [3.34, 7.08, 13.94], [4.72, 9.34, 14.59], [3.39, 11.51, 15.41], [4.71, 7.13, 16.25], [3.38, 9.32, 16.94], [4.73, 11.52, 17.73], [3.36, 7.12, 18.54], [4.72, 9.32, 19.27], [3.38, 11.52, 20.07], [4.71, 7.12, 20.88], [3.37, 9.31, 21.59], [4.71, 11.52, 22.42], [-1.38, 9.33, 12.25]]}, "run_times": ["search for forms and paths on the learned potential PET-MAD, 23 runs (107 to 129 atoms): 2 to 2,381 s each on 8 vCPUs (AMD EPYC, Intel Xeon).", "search for forms and paths on the learned potential PET-MAD, 2 runs (127 to 129 atoms): 755 to 4,361 s each on 16 vCPUs (Intel Xeon).", "force constants on the learned potential PET-MAD, from which DFT's optimiser starts, 20 runs (127 to 129 atoms): 34 to 121 s each on 8 vCPUs (AMD EPYC, Intel Xeon).", "r²SCAN relaxations of forms, paths and saddles in the DFT code, 25 runs (127 to 129 atoms): 11 to 170 s each on one H100.", "r²SCAN single point, with a search for lower electronic states, in the DFT code, 26 runs (107 to 129 atoms): 35 to 58 s each on one H100.", "PBEsol stresses of the perfect crystal, for its lattice, in the DFT code (1 atoms): 6 s on 16 vCPUs (AMD EPYC).", "PBEsol single point, with a search for lower electronic states, in the DFT code, 8 runs (127 to 129 atoms): 21 to 34 s each on one H100.", "RPBE stresses of the perfect crystal, for its lattice, in the DFT code (1 atoms): 5 s on 16 vCPUs (AMD EPYC).", "RPBE single point, with a search for lower electronic states, in the DFT code, 8 runs (127 to 129 atoms): 23 to 29 s each on one H100.", "r²SCAN single point, with a search for lower electronic states, in the DFT code, 2 runs (108 to 128 atoms): 39 to 41 s each on one H200.", "PBEsol single point, with a search for lower electronic states, in the DFT code (128 atoms): 24 s on one H200.", "RPBE single point, with a search for lower electronic states, in the DFT code (128 atoms): 21 s on one H200.", "r²SCAN relaxations of forms, paths and saddles in the DFT code, 5 runs (107 to 108 atoms): 212 to 485 s each on 8 vCPUs (AMD EPYC, Intel Xeon).", "PBEsol single point, with a search for lower electronic states, in the DFT code, 5 runs (107 to 108 atoms): 139 to 406 s each on 8 vCPUs (AMD EPYC, AMD EPYC 9755, Intel Xeon, Intel Xeon 6975P-C).", "RPBE single point, with a search for lower electronic states, in the DFT code, 5 runs (107 to 108 atoms): 259 to 423 s each on 8 vCPUs (AMD EPYC, AMD EPYC 9755, Intel Xeon, Intel Xeon 6975P-C)."]}